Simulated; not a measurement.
{"series": "Adsorption of the compounds MBr3 on hydroxylated α-Al₂O₃(0001), with 15.3 bridging OH per nm²", "what_changes": "the central atom M", "about": "These values are gathered from the members' own records, and the series may have further members that aren't given here. A pair of members is compared in the methods that have both. The methods disagree on it if two put it in opposite orders, each by more than any stated margin, and it's otherwise too close to tell if one is within that margin. Signs are counted likewise. A percentage is null where the mean size is within the margin. Agreement between methods doesn't show that they're right.", "quantities": [{"quantity": "adsorption energy, in eV", "methods_and_checks": ["Plane-wave PAW DFT, with one adsorbate in a periodic slab's cell. A learned potential proposed the poses, r²SCAN+rVV10 relaxed the best, and the other functionals took its lowest structure, which they relaxed again on metals and left as it was elsewhere, so another form may be lower in them. Each value is for the lowest structure found in which the adsorbate stays whole, counted from the clean slab and the free adsorbate, and is negative for binding. A member that reacted in every start, or in effect in its lowest structure, is missing. Reactions weren't searched for and no barrier was calculated, so a member with no remark on a lower product may be only metastable too. Members can also differ in their cell, as each one's coverage shows, and unlike surfaces in their slab's thickness and in how fully they're ended."], "members": [{"member": "BBr3", "note": "0.7 per nm²; B bonded to the surface's O at 1.45 Å, hydrogen-bonded, with 1 Al–O bond of the slab opened; its class is unchecked against measurements", "r²SCAN+rVV10": -1.6, "rev-vdW-DF2": -1.51, "RPBE-D3": -1.45, "HSE06-D3": -1.85, "ωB97M-V": -1.64}, {"member": "AlBr3", "note": "0.7 per nm²; Al bonded to the surface's O at 1.99 Å, hydrogen-bonded; counted from the monomer, though its vapour can be largely dimers; its class is unchecked against measurements", "r²SCAN+rVV10": -2.98, "rev-vdW-DF2": -2.7, "RPBE-D3": -2.56, "HSE06-D3": -3.26, "ωB97M-V": -3.01}, {"member": "GaBr3", "note": "0.7 per nm²; Ga bonded to the surface's O at 2.11 Å, hydrogen-bonded; counted from the monomer, though its vapour can be largely dimers; its class is unchecked against measurements", "r²SCAN+rVV10": -2.09, "rev-vdW-DF2": -1.77, "RPBE-D3": -1.65, "HSE06-D3": -2.29, "ωB97M-V": -2.05}, {"member": "InBr3", "note": "0.7 per nm²; In bonded to the surface's O at 2.26 Å, hydrogen-bonded; counted from the monomer, though its vapour can be largely dimers; its class is unchecked against measurements", "r²SCAN+rVV10": -2.45, "rev-vdW-DF2": -2.08, "RPBE-D3": -2.01, "HSE06-D3": -2.61, "ωB97M-V": -2.42}, {"member": "SbBr3", "note": "0.7 per nm²; Sb bonded to the surface's O at 2.33 Å, hydrogen-bonded; its class is unchecked against measurements", "r²SCAN+rVV10": -1.31, "rev-vdW-DF2": -1.31, "RPBE-D3": -1.24, "HSE06-D3": -1.61, "ωB97M-V": -1.19}], "agreement": {"margin": 0.05, "all methods": {"on_each_member's_sign": {"agree": 5, "disagree": 0}, "on_each_pair's_order": {"agree": 10, "disagree": 0}}, "rev-vdW-DF2 against r²SCAN+rVV10": {"on_each_member's_sign": {"agree": 5, "disagree": 0}, "on_each_pair's_order": {"agree": 10, "disagree": 0}, "mean_difference": 0.212, "mean_absolute_difference_as_percent_of_the_mean_size": 10.2, "mean_absolute_difference_in_changes_between_members_as_percent_of_their_mean_size": 23.2}, "RPBE-D3 against r²SCAN+rVV10": {"on_each_member's_sign": {"agree": 5, "disagree": 0}, "on_each_pair's_order": {"agree": 10, "disagree": 0}, "mean_difference": 0.304, "mean_absolute_difference_as_percent_of_the_mean_size": 14.6, "mean_absolute_difference_in_changes_between_members_as_percent_of_their_mean_size": 24.6}, "HSE06-D3 against r²SCAN+rVV10": {"on_each_member's_sign": {"agree": 5, "disagree": 0}, "on_each_pair's_order": {"agree": 10, "disagree": 0}, "mean_difference": -0.238, "mean_absolute_difference_as_percent_of_the_mean_size": 11.4, "mean_absolute_difference_in_changes_between_members_as_percent_of_their_mean_size": 8.6}, "ωB97M-V against r²SCAN+rVV10": {"on_each_member's_sign": {"agree": 5, "disagree": 0}, "on_each_pair's_order": {"agree": 10, "disagree": 0}, "mean_difference": 0.024, "mean_absolute_difference_as_percent_of_the_mean_size": 2.5, "mean_absolute_difference_in_changes_between_members_as_percent_of_their_mean_size": 9.3}}}]}